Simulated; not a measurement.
{"property": "energy of slip along a plane", "host": "AlSb", "host_structure": "zinc-blende", "slip": "slip by 1/2[1 -1 0] on (1 1 1), in the shuffle set", "condition": "+3% of normal strain", "series": ["The slip by 1/2[1 -1 0] on (1 1 1), in the shuffle set in zinc-blende AlSb, by normal strain"], "definition": "It's the generalised stacking-fault energy: the excess over the perfect crystal, for each unit of area, as the crystal above a plane slips on that below. Its highest value is the unstable fault energy, and isn't a dislocation's Peierls barrier. On the straight path the atoms and the cell relax only along the normal. Its second half mirrors its first. On the free path they also relax sideways, at right angles to the vector. No atom relaxes along the vector, and the plane keeps its smallest cell, so a lower route may exist. The strain lies along the normal, with the plane's lattice held. Every functional's energy is at r²SCAN's constant normal stress, and counts the work done against that, which is most of the strain's effect, so their agreement on it says little.", "method": "r²SCAN, with plane waves and PAW, in a leaning periodic cell of 12 atoms with no vacuum, and one slip plane in its 22 Å. The learned potential PET-MAD mapped 165 shifts, up to 1.5 Å to either side of the straight path, in the unstrained neutral crystal. Its lowest route gave the free path's starts. The plane waves faded out smoothly about a cutoff of 300 eV, with Gaussian smearing of 0.05 eV, and energies are taken to zero width. It was relaxed on 6×6×1 (generalised) k-points, and its energy is on 11×11×1 (generalised). The DFT code's search for lower electronic states ran on each final structure, and included magnetic ones. HSE06, PBEsol and LDA repeated the highest points as single points on r²SCAN's structures, at 300, 300 and 300 eV. The structures were scaled by 0.997 for PBEsol and 0.989 for LDA, which brings the pure host to that functional's own volume. HSE06 took the coarser mesh, and its energies add r²SCAN's change from that to the finer one. There is no spin–orbit coupling, and no vibration or temperature. Neighbours are listed out to 3.26 Å, or to 1.22 times the nearest one's distance if that is more.", "known_errors": "The energy of slip hasn't been checked against measurements. Cells half as long again moved six curves' tops by 0.3% on average. A search on a wider grid, with about four times the points, found no lower unbroken path for any of 20 curves drawn at random. The effect of strain or of carriers hasn't been checked against measurements.", "geometry_r2SCAN": {"vector_in_the_printed_cells_ang": [2.184, -3.783, 0.0], "its_length_ang": 4.368, "gap_between_the_atomic_planes_ang": 2.728}, "straight_path": {"highest_energy_mJ_per_m2": {"r2SCAN": 1011, "HSE06": 1028, "PBEsol": 837, "LDA": 866}, "agreement": "The methods agree on the sign. They span 191, or 20% of their mean size.", "its_share_of_the_vector": 0.5, "steepest_slope_r2SCAN_GPa": 7.8, "curve_r2SCAN": {"share_of_the_vector": [0.062, 0.125, 0.188, 0.25, 0.312, 0.375, 0.438, 0.5], "energy_mJ_per_m2": [23.2, 93.0, 209, 371, 569, 779, 947, 1011], "restoring_stress_GPa": [1.7, 3.41, 5.11, 6.67, 7.7, 7.34, 4.58, 0.0], "expansion_along_the_normal_ang": [-0.01, -0.01, -0.02, -0.02, -0.02, -0.01, 0.02, 0.03], "gap_on_the_mesh_eV": [1.51, 1.41, 1.24, 1.02, 0.79, 0.53, 0.36, 0.36], "shortest_distance_across_the_plane_ang": ["Al–Sb 2.73", "Al–Sb 2.75", "Al–Sb 2.78", "Al–Sb 2.83", "Al–Sb 2.91", "Al–Sb 3.03", "Al–Sb 3.18", "Al–Sb 3.35"]}, "at_the_highest_point_r2SCAN": {"on_the_coarser_mesh_mJ_per_m2": 1013, "nearest_inequivalent_atoms": [{"element": "Al", "height_ang": -5.05, "neighbours_ang": "3 Sb at 2.693, 1 Sb at 2.754", "bader_charge_e": 1.76}, {"element": "Sb", "height_ang": -2.3, "neighbours_ang": "3 Al at 2.722, 1 Al at 2.754", "bader_charge_e": -1.67}, {"element": "Al", "height_ang": -1.27, "neighbours_ang": "3 Sb at 2.722", "bader_charge_e": 1.54}, {"element": "Sb", "height_ang": 1.27, "neighbours_ang": "3 Al at 2.726", "bader_charge_e": -1.57}, {"element": "Al", "height_ang": 2.31, "neighbours_ang": "3 Sb at 2.726, 1 Sb at 2.740", "bader_charge_e": 1.7}, {"element": "Sb", "height_ang": 5.05, "neighbours_ang": "3 Al at 2.692, 1 Al at 2.740", "bader_charge_e": -1.77}], "cell_ang": [[4.368, 0.0, 0.0], [2.184, 3.783, 0.0], [-1.092, 1.892, 22.073]], "atoms_ang": ["Sb 2.184 3.783 1.351", "Al 2.184 1.261 2.294", "Sb 2.184 1.261 5.029", "Al 4.368 2.522 5.972", "Sb 4.368 2.522 8.726", "Al 2.184 3.783 9.749", "Sb 3.276 1.892 12.294", "Al 1.092 3.153 13.329", "Sb 1.092 3.153 16.069", "Al 3.276 4.414 17.010", "Sb 3.276 4.414 19.746", "Al 3.276 1.892 20.689"]}}, "free_path": {"highest_energy_mJ_per_m2": {"r2SCAN": 956, "HSE06": 974, "PBEsol": 781, "LDA": 806}, "agreement": "The methods agree on the sign. They span 193, or 22% of their mean size.", "its_share_of_the_vector": 0.5, "curve_r2SCAN": {"share_of_the_vector": [0.062, 0.125, 0.188, 0.25, 0.312, 0.375, 0.438, 0.5, 0.562, 0.625, 0.688, 0.75, 0.812, 0.875, 0.938], "energy_mJ_per_m2": [23.2, 92.7, 208, 366, 556, 752, 902, 956, 901, 752, 556, 366, 208, 92.7, 23.2], "restoring_stress_GPa": [1.7, 3.4, 5.03, 6.48, 7.32, 6.69, 3.96, 0.0, -3.96, -6.69, -7.3, -6.49, -5.03, -3.4, -1.7], "expansion_along_the_normal_ang": [-0.01, -0.01, -0.02, -0.03, -0.04, -0.05, -0.05, -0.05, -0.05, -0.05, -0.04, -0.03, -0.02, -0.01, -0.01], "move_to_the_side_ang": [0.0, -0.03, -0.1, -0.15, -0.23, -0.36, -0.48, -0.51, -0.48, -0.36, -0.24, -0.16, -0.1, -0.03, 0.0], "gap_on_the_mesh_eV": [1.51, 1.4, 1.21, 0.98, 0.73, 0.49, 0.34, 0.37, 0.34, 0.49, 0.73, 0.98, 1.21, 1.4, 1.51], "shortest_distance_across_the_plane_ang": ["Al–Sb 2.73", "Al–Sb 2.75", "Al–Sb 2.78", "Al–Sb 2.83", "Al–Sb 2.91", "Al–Sb 3.01", "Al–Sb 3.15", "Al–Sb 3.32", "Al–Sb 3.15", "Al–Sb 3.01", "Al–Sb 2.90", "Al–Sb 2.83", "Al–Sb 2.78", "Al–Sb 2.75", "Al–Sb 2.73"]}, "at_the_highest_point_r2SCAN": {"on_the_coarser_mesh_mJ_per_m2": 958, "nearest_inequivalent_atoms": [{"element": "Al", "height_ang": -5.0, "neighbours_ang": "3 Sb at 2.693, 1 Sb at 2.749", "bader_charge_e": 1.76}, {"element": "Sb", "height_ang": -2.26, "neighbours_ang": "1 Al at 2.675, 2 Al at 2.742, 1 Al at 2.749", "bader_charge_e": -1.67}, {"element": "Al", "height_ang": -1.24, "neighbours_ang": "1 Sb at 2.675, 2 Sb at 2.742", "bader_charge_e": 1.55}, {"element": "Sb", "height_ang": 1.24, "neighbours_ang": "1 Al at 2.699, 2 Al at 2.748", "bader_charge_e": -1.57}, {"element": "Al", "height_ang": 2.29, "neighbours_ang": "1 Sb at 2.699, 1 Sb at 2.734, 2 Sb at 2.748", "bader_charge_e": 1.7}, {"element": "Sb", "height_ang": 5.02, "neighbours_ang": "3 Al at 2.692, 1 Al at 2.734", "bader_charge_e": -1.78}], "cell_ang": [[4.368, 0.0, 0.0], [2.184, 3.783, 0.0], [-1.535, 1.636, 21.992]], "atoms_ang": ["Sb 2.299 3.849 1.390", "Al 2.299 1.327 2.332", "Sb 2.315 1.336 5.065", "Al 4.501 2.599 6.011", "Sb 4.322 2.496 8.752", "Al 2.097 3.733 9.768", "Sb 2.950 1.703 12.248", "Al 0.736 2.947 13.296", "Sb 0.769 2.966 16.030", "Al 2.952 4.227 16.972", "Sb 2.954 4.228 19.706", "Al 2.954 1.705 20.650"]}}, "perfect_crystal_r2SCAN": {"space_group": "F-43m (216)", "unstrained_cell_to_which_the_indices_refer": {"a_ang": 6.178, "b_ang": 6.178, "c_ang": 6.178, "alpha": 90.0, "beta": 90.0, "gamma": 90.0}, "bulk_modulus_at_fixed_shape_and_sites_GPa": 56, "unstrained_gap_eV": 1.5, "stress_xx_yy_zz_GPa_tension_positive": [0.8, 0.8, 3.1], "atoms": [{"element": "Sb", "neighbours_ang": "3 Al at 2.694, 1 Al at 2.728", "bader_charge_e": -1.79}, {"element": "Al", "neighbours_ang": "3 Sb at 2.694, 1 Sb at 2.728", "bader_charge_e": 1.79}]}, "run_times": ["r²SCAN relaxation of the perfect crystal, in the DFT code (2 atoms): 8 s on 8 vCPUs (AMD EPYC).", "a search of paths of slip on the learned potential PET-MAD (8 atoms): 22 s on 16 vCPUs (AMD EPYC).", "r²SCAN single points of the perfect crystal, in the DFT code (12 atoms): 18 s on 8 vCPUs (Intel Xeon).", "r²SCAN relaxations and single points along a slip, in the DFT code, 3 runs (12 atoms): 69 to 411 s each on 16 vCPUs (AMD EPYC, AMD EPYC 9755, Intel Xeon).", "HSE06 single points on r²SCAN's structures, in the DFT code (12 atoms): 119 s on 16 vCPUs (Intel Xeon).", "PBEsol search for the perfect crystal's volume, in the DFT code (2 atoms): 4 s on 8 vCPUs (AMD EPYC).", "PBEsol single points on r²SCAN's structures, in the DFT code (12 atoms): 33 s on 16 vCPUs (AMD EPYC).", "LDA search for the perfect crystal's volume, in the DFT code (2 atoms): 4 s on 8 vCPUs (AMD EPYC).", "LDA single points on r²SCAN's structures, in the DFT code (12 atoms): 45 s on 16 vCPUs (Intel Xeon)."]}